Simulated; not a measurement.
{"series": "Paramagnetic pairs with B on a site of Ga in wurtzite GaN, at the charge -1", "what_changes": "its partner (a small v is a vacancy)", "about": "These values are gathered from the members' own records, and the series may have further members that aren't given here. A pair of members is compared in the methods that have both. The methods disagree on it if two put it in opposite orders, each by more than any stated margin, and it's otherwise too close to tell if one is within that margin. Signs are counted likewise. A percentage is null where the mean size is within the margin. Agreement between methods doesn't show that they're right.", "quantities": [{"quantity": "the principal hyperfine coupling of ⁶⁹Ga, for the shell and along the axis where it's largest in HSE06, in MHz", "methods_and_checks": ["These are calculated by DFT in VASP, in HSE06, a dielectric-dependent PBE0, r²SCAN and PBEsol, all at HSE06's static structure, with no spin–orbit coupling. Even in the hybrids, a small isotropic part can be off by tens of per cent or more for that reason, as each record's tests on radicals show. Each cell has one k-point. For the same spin density a coupling goes as 1/S. Against measured couplings, HSE06's median error in size was 7% for nuclei other than transition-metal guests' own, which passed our check, and 39% for those, which missed it: d³ and d⁵ ions were too small, and the d⁷ and d⁸ ions of Co, Ni and Cu too large."], "members": [{"member": "Fe_Ga, S = 2", "HSE06": 9.73, "DD-PBE0": 10.5, "r²SCAN": 12.5, "PBEsol": 14.2}, {"member": "Li_Ga, S = 1/2", "HSE06": -96.9, "DD-PBE0": -92.4, "r²SCAN": -99.6, "PBEsol": -79.4}, {"member": "Mn_Ga, S = 5/2", "HSE06": 10.5, "DD-PBE0": 11.3, "r²SCAN": 13.1, "PBEsol": 15.3}, {"member": "v_Ga, S = 1", "HSE06": -54.8, "DD-PBE0": -52.3, "r²SCAN": -54.3, "PBEsol": -43.5}], "agreement": {"margin": 1.0, "all methods": {"on_each_member's_sign": {"agree": 4, "disagree": 0}, "on_each_pair's_order": {"agree": 5, "disagree": 0, "too_close_to_tell": 1}}, "DD-PBE0 against HSE06": {"on_each_member's_sign": {"agree": 4, "disagree": 0}, "on_each_pair's_order": {"agree": 5, "disagree": 0, "too_close_to_tell": 1}, "mean_difference": 2.14, "mean_absolute_difference_as_percent_of_the_mean_size": 5.0, "mean_absolute_difference_in_changes_between_members_as_percent_of_their_mean_size": 3.3}, "r²SCAN against HSE06": {"on_each_member's_sign": {"agree": 4, "disagree": 0}, "on_each_pair's_order": {"agree": 5, "disagree": 0, "too_close_to_tell": 1}, "mean_difference": 0.793, "mean_absolute_difference_as_percent_of_the_mean_size": 5.0, "mean_absolute_difference_in_changes_between_members_as_percent_of_their_mean_size": 4.8}, "PBEsol against HSE06": {"on_each_member's_sign": {"agree": 4, "disagree": 0}, "on_each_pair's_order": {"agree": 5, "disagree": 0, "too_close_to_tell": 1}, "mean_difference": 9.52, "mean_absolute_difference_as_percent_of_the_mean_size": 22.1, "mean_absolute_difference_in_changes_between_members_as_percent_of_their_mean_size": 11.8}}}, {"quantity": "the principal hyperfine coupling of ¹⁴N, for the shell and along the axis where it's largest in HSE06, in MHz", "methods_and_checks": ["These are calculated by DFT in VASP, in HSE06, a dielectric-dependent PBE0, r²SCAN and PBEsol, all at HSE06's static structure, with no spin–orbit coupling. Even in the hybrids, a small isotropic part can be off by tens of per cent or more for that reason, as each record's tests on radicals show. Each cell has one k-point. For the same spin density a coupling goes as 1/S. Against measured couplings, HSE06's median error in size was 7% for nuclei other than transition-metal guests' own, which passed our check, and 39% for those, which missed it: d³ and d⁵ ions were too small, and the d⁷ and d⁸ ions of Co, Ni and Cu too large."], "members": [{"member": "Fe_Ga, S = 2", "HSE06": 4.35, "DD-PBE0": 4.54, "r²SCAN": 5.83, "PBEsol": 5.02}, {"member": "Li_Ga, S = 1/2", "HSE06": 109.0, "DD-PBE0": 104.0, "r²SCAN": 129.0, "PBEsol": 77.3}, {"member": "Mn_Ga, S = 5/2", "HSE06": 2.23, "DD-PBE0": 2.35, "r²SCAN": 3.44, "PBEsol": 2.58}, {"member": "v_Ga, S = 1", "HSE06": 57.8, "DD-PBE0": 55.3, "r²SCAN": 68.6, "PBEsol": 43.1}], "agreement": {"margin": 1.0, "all methods": {"on_each_member's_sign": {"agree": 4, "disagree": 0}, "on_each_pair's_order": {"agree": 6, "disagree": 0}}, "DD-PBE0 against HSE06": {"on_each_member's_sign": {"agree": 4, "disagree": 0}, "on_each_pair's_order": {"agree": 6, "disagree": 0}, "mean_difference": -1.8, "mean_absolute_difference_as_percent_of_the_mean_size": 4.5, "mean_absolute_difference_in_changes_between_members_as_percent_of_their_mean_size": 4.9}, "r²SCAN against HSE06": {"on_each_member's_sign": {"agree": 4, "disagree": 0}, "on_each_pair's_order": {"agree": 6, "disagree": 0}, "mean_difference": 8.37, "mean_absolute_difference_as_percent_of_the_mean_size": 19.3, "mean_absolute_difference_in_changes_between_members_as_percent_of_their_mean_size": 17.6}, "PBEsol against HSE06": {"on_each_member's_sign": {"agree": 4, "disagree": 0}, "on_each_pair's_order": {"agree": 6, "disagree": 0}, "mean_difference": -11.3, "mean_absolute_difference_as_percent_of_the_mean_size": 27.4, "mean_absolute_difference_in_changes_between_members_as_percent_of_their_mean_size": 30.0}}}]}